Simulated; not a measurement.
{"formula": "RaMg2OsH8", "space_group": "P4_2/mmc", "property": "Bader charges", "method": {"name": "r²SCAN, with Bader's analysis of the density", "program": "our DFT code", "known_error": "In our tests on over 100 crystals, our DFT code's and VASP's mean charges of an element differed by 0.01 e in the median, and by about 0.3 e at most, in perchlorates, where our DFT code's match a calculation with all the electrons."}, "notes": ["Sites are numbered by element in the order of the structure's list, and are given only where an element's atoms differ by 0.05 e or more.", "A Bader charge is not an oxidation state: in a salt it's usually smaller, and in an alloy it also counts how the atoms share the space.", "Our own script averages the atoms' charges, and gives any maximum of the density on a bond between two like atoms of a non-metal or metalloid to those atoms.", "The values leave out spin–orbit coupling.", "The remaining notes are on the crystal's structure and ground state.", "Nearly all the compounds of Ra from which the hull is built are copies of like elements' compounds, so a missing competing phase is likelier than usual.", "The gap in r²SCAN is typically 20 to 30% too narrow, by our tests.", "With spin–orbit coupling a gap in r²SCAN is usually too narrow, so it needn't be nearer the real one than the gap without."], "structure": {"cell": {"a": 5.031, "c": 10.917}, "sites": [["Ra", "2c", 0, 0.5, 0], ["Mg", "4i", 0, 0.5, 0.3599], ["Os", "2e", 0, 0, 0.25], ["H", "4g", 0, 0, 0.0953], ["H", "4k", 0.2444, 0.5, 0.5], ["H", "8n", 0.2409, 0.2409, 0.25]], "relaxed_in": "r²SCAN", "starting_structure": "a guess, made by putting other elements into another crystal's structure, with its cell estimated from like compounds, by learned potentials and a fit to DFT's volumes"}, "values": {"mean_charges_e": {"Ra": 1.52, "Mg": 1.67, "Os": -0.2, "H": -0.58}, "charges_of_unlike_sites_e": {"H1": -0.45, "H2": -0.82, "H3": -0.53}, "mean_basin_volumes_Å3": {"Ra": 28.6, "Mg": 6.0, "Os": 20.5, "H": 9.6}}, "ground_state": {"method": "r²SCAN", "program": "our DFT code", "energy_above_hull_meV_per_atom": 0, "magnetic_order": "none"}, "run_times": {"this_property": ["Our DFT code, r²SCAN single point with Bader charges (24 atoms, 144 k-points): 42 s on 4 vCPUs (Intel Xeon)."]}}